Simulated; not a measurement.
{"material": "Pbcn V₂C(010) on Cmc2₁ Si₂N₂O(010)", "family": "metals on semiconductors and insulators", "design": {"substrate": "Si2N2O", "film": "V2C", "fit": 1}, "method": "One abrupt interface between two stoichiometric slabs in vacuum, at 0 K, with the film strained to the substrate. Indices are on the axes of each space group's standard setting. Each crystal was relaxed beforehand in r²SCAN+rVV10 in VASP. The learned potential PET-MAD ranked its faces and endings, and with D3 chose the arrangement, and but for magnetic metals and some other magnets set the film's thinning and inner displacements and each slab's far face, which DFT holds as they are. r²SCAN+rVV10 in our DFT code (PAW, 480 eV, dipole correction) relaxed up to 6 Å on each side of the interface, and the same atoms of each slab alone, for up to three pairs of endings. The values are those of the pair with the highest work of separation less the cost of its two cuts, which is the potential's less what the bare slabs gain in DFT. Band edges are those of the unstrained bulk crystals in HSE06, plus any spin–orbit shift from r²SCAN in VASP, lined up by the atoms' potentials in each slab's middle, and followed to the interface along any field there.", "check_against_measurements": {"summary": "The barriers were compared with published measurements on 249 pairs, whatever face was measured and with a pair's two barriers related by its measured gap, and were 0.45 eV off for electrons and 0.53 for holes (root mean square), with the largest misses on wide gaps. Their differences between two substrates under one metal beat predicting none, though for electrons only narrowly without the gaps of over 5 eV, but those between two metals on one substrate didn't: they were 0.44 eV off against 0.38, though 70% of those measured at 0.2 eV or more had the right sign. The works were compared with those of 62 pairs, mostly from liquid drops on ceramics or glass and then raised by 28% (the median by which the solid metals' calculated surface energies exceed their liquids' measured surface tensions), and were 0.76 J/m² too high on average, most of all on nitrides, SiC and diamond, and their differences were worse than predicting none (1.04 against 0.54 J/m²). The dipole is unchecked. Where two metals' barriers were calculated to differ by 0.65 eV or more, the measured difference was typically a third of that, so a ranking of metals is the calculation's, and may not hold in real contacts. The 25 electron barriers that were calculated at 0.6 eV or less, with 1.5 eV or more for holes, were 0.5 eV too low on average. About a fifth of the library was added after this comparison: most of its magnets, ordered alloys and semimetals, every crystal of over 24 atoms, and those with Pr, Nd or a noble gas. Eleven electron barriers with those metals, seven of them Cr's, were then 0.77 eV off, or 0.43 without Cr on BN, which was 2.2 eV too low. Three more were stopped unfinished.", "properties": {"electron barrier": {"bar": "missed, with an error in a change of substrate of 0.63 eV, against a bar of 0.40 and 1.31 for predicting no change", "least_change_taken_as_resolved": "0.65 eV"}, "hole barrier": {"bar": "missed, with an error in a change of substrate of 0.80 eV, against a bar of 0.40 and 1.71 for predicting no change", "least_change_taken_as_resolved": "0.8 eV"}}, "failed": {"a barrier's change between two metals on one substrate": "an error of 0.44 eV, against a bar of 0.40 and 0.38 for predicting no change", "work of separation": "an error in a change of 1.04 J/m², against a bar of 0.45 and 0.54 for predicting no change"}}, "known_limit": "Against measurements of liquid metals on crystals with a gap, this method's works of separation did worse than predicting no change. They are those of ideal, clean faces, and can be many times the measured ones, above all on diamond, SiC and nitrides.", "warnings": ["Nothing tests how far the two crystals would react in time, or whether this interface could be grown. Other faces, endings or oxygen contents can give very different values."], "substrate": {"formula": "Si2N2O", "space_group": "Cmc2_1", "lattice_lengths_A": [8.874, 5.489, 4.849], "face": "(010)", "cells_in_the_ending": 1, "outer_planes_before_relaxing": "Si₂N₂, O at 0.5 Å, O at 0.9 Å, Si₂N₂ at 1.3 Å", "on_the_relaxed_bare_face": "each element's outermost atom lies at a depth of 0.0 Å for N, 0.0 Å for O and 0.4 Å for Si", "hse06_gap_eV": 6.65, "r2scan_rvv10_gap_without_spin_orbit_coupling_eV": 5.54, "spin_orbit_coupling_included": false, "bare_ionisation_energy_eV": 7.91, "bare_electron_affinity_eV": 1.26}, "film": {"formula": "V2C", "space_group": "Pbcn", "lattice_lengths_A": [4.504, 5.737, 4.997], "face": "(010)", "cells_in_the_ending": 1, "outer_planes_before_relaxing": "V₂C, V₂C at 1.5 Å, V₂C at 2.9 Å", "on_the_relaxed_bare_face": "each element's outermost atom lies at a depth of 0.0 Å for C and 0.2 Å for V", "note": "The lattice lengths are the unstrained crystal's, and the bare levels the strained film's.", "bare_work_function_eV": 3.83}, "fit": "2 cells of V₂C(010) on 1 of Si₂N₂O(010), with [001] along [001], in 43.0 Å² and 130 atoms; the film is strained by −1.5% and −3.0% in the plane and +1.7% along its normal", "values": {"electron_barrier_eV": 3.08, "hole_barrier_eV": 3.57, "work_of_separation_J_per_m2": 3.83, "shortest_distance_across_A": 1.84, "interface_dipole_eV": -0.52}, "standard_errors": {}, "definitions": {"electron_barrier_eV": "The substrate's conduction edge less the Fermi level.", "hole_barrier_eV": "The Fermi level less the substrate's valence edge.", "work_of_separation_J_per_m2": "The energy to part the interface into two relaxed slabs, with the film still strained.", "shortest_distance_across_A": "The shortest distance between an atom of the substrate and one of the film.", "interface_dipole_eV": "How far joining raises the film's levels against the substrate's, from where a common vacuum level puts them."}, "search": ["the learned potential PET-MAD, with D3's dispersion, relaxed 32 placings of 4 pairs of endings, and has a work of separation of 4.01 J/m² for this one", "Si₂N₂O ends, before relaxing and in one cell of its face, in Si₂N₂, O at 0.5 Å, O at 0.9 Å, Si₂N₂ at 1.3 Å", "V₂C ends, before relaxing and in one cell of its face, in V₂C, V₂C at 1.5 Å, V₂C at 2.9 Å"], "other_endings": ["in the same DFT with Si₂N₂O ending in O, Si₂N₂ at 0.4 Å, Si₂N₂ at 1.9 Å, O at 2.3 Å, which ranks 0.20 J/m² behind: electron barrier 3.24 eV, hole barrier 3.41 eV, dipole −0.18 eV and work of separation 3.83 J/m², with a bare ionisation energy of 7.41 eV for Si₂N₂O and C–Si nearest across (its joined cell's furthest atom, of V, moved 0.33 Å)", "in the same DFT with V₂C ending in V₂C, V₂C at 1.4 Å, V₂C at 2.9 Å, which ranks 0.35 J/m² behind: electron barrier 3.06 eV, hole barrier 3.59 eV, dipole −0.58 eV and work of separation 3.51 J/m², with a bare work function of 3.75 eV for V₂C and C–Si nearest across (its joined cell's furthest atom, of V, moved 0.20 Å)"], "bonding": "shortest distance across 1.84 Å (C–Si, the film's atom first); contacts within 1.17 times their covalent radii and 0.7 Å of both atoms' shortest: C–Si 4.6 per nm² at 1.84 Å, V–N 9.3 per nm² at 2.04–2.19 Å, V–Si 2.3 per nm² at 2.49 Å", "structure": {"cell_A": [[4.849, 0.0, 0.0], [0.0, 8.874, 0.0], [0.0, 0.0, 46.08]], "symbols": "N N Si Si O O Si Si N N N N Si Si O O Si Si N N N N Si Si O O Si Si N N N N Si Si O O Si Si N N N N Si Si O O Si Si N N N N Si Si O O Si Si N N N N Si Si O O Si Si N N V V C C V V V V C C V V V V C C V V V V C C V V V V C C V V V V C C V V V V C C V V V V C C V V V V C C V V V V C C V V", "substrate_atoms": 70, "positions_from_the_learned_potential_A": [[3.15, 6.3, 6.73], [3.15, 2.57, 6.74], [4.65, 5.89, 7.09], [4.65, 2.98, 7.09], [0.42, 4.44, 6.72], [2.53, 0.0, 7.63], [2.44, 7.27, 7.9], [2.44, 1.61, 7.9], [0.77, 6.82, 8.11], [0.77, 2.06, 8.12], [3.17, 1.9, 9.48], [3.17, 6.98, 9.48], [4.85, 1.57, 9.61], [4.85, 7.3, 9.61], [0.31, 8.87, 9.85], [2.67, 4.44, 10.35], [2.43, 2.86, 10.7], [2.43, 6.02, 10.7], [0.75, 2.5, 10.85], [0.75, 6.38, 10.85], [3.17, 6.37, 12.21], [3.17, 2.51, 12.21], [4.85, 6.0, 12.36], [4.85, 2.87, 12.36], [0.25, 4.44, 12.7], [2.68, 0.0, 13.11], [2.42, 7.31, 13.45], [2.42, 1.57, 13.45], [0.75, 6.94, 13.59], [0.75, 1.93, 13.59], [3.17, 1.93, 14.96], [3.17, 6.94, 14.96], [4.85, 1.57, 15.11], [4.85, 7.31, 15.11], [0.25, 0.0, 15.45], [2.68, 4.44, 15.85], [2.42, 2.87, 16.19], [2.42, 6.0, 16.19], [0.75, 2.51, 16.34], [0.75, 6.37, 16.34], [3.17, 6.37, 17.7], [3.17, 2.51, 17.7], [4.85, 6.0, 17.85], [4.85, 2.87, 17.85], [0.25, 4.44, 18.19], [2.68, 0.0, 18.6], [2.42, 7.31, 18.94], [2.42, 1.57, 18.94], [0.75, 6.94, 19.08], [0.75, 1.93, 19.08], [3.18, 1.93, 20.44], [3.16, 6.96, 20.46], [0.01, 1.56, 20.59], [4.84, 7.3, 20.59], [0.26, 8.87, 20.95], [2.69, 4.46, 21.35], [2.44, 2.89, 21.65], [2.41, 6.02, 21.69], [0.77, 2.53, 21.8], [0.73, 6.34, 21.83], [3.16, 6.4, 23.2], [3.21, 2.51, 23.15], [4.82, 6.01, 23.36], [0.03, 2.84, 23.32], [0.21, 4.42, 23.78], [2.67, 0.02, 24.19], [2.41, 7.31, 24.48], [2.47, 1.64, 24.42], [0.75, 6.88, 24.61], [0.76, 1.98, 24.59], [2.12, 7.82, 39.17], [3.75, 5.27, 39.16], [0.52, 4.35, 39.36], [2.94, 6.56, 37.87], [4.54, 7.71, 37.81], [1.34, 5.41, 37.8], [3.79, 5.43, 36.42], [2.09, 7.7, 36.42], [0.52, 6.56, 36.37], [2.94, 4.35, 34.93], [1.36, 5.5, 34.88], [4.52, 7.63, 34.88], [2.09, 7.64, 33.52], [3.79, 5.5, 33.52], [0.51, 4.35, 33.48], [2.94, 6.56, 32.02], [4.53, 7.71, 31.97], [1.35, 5.42, 31.97], [3.78, 5.41, 30.61], [2.09, 7.7, 30.64], [0.51, 6.55, 30.56], [2.96, 4.35, 29.11], [1.36, 5.5, 29.04], [4.5, 7.63, 29.1], [2.12, 7.66, 27.75], [3.76, 5.52, 27.64], [0.52, 4.37, 27.54], [2.98, 6.68, 26.11], [4.67, 7.57, 26.27], [1.32, 5.68, 26.28], [2.12, 3.38, 39.17], [3.75, 0.84, 39.16], [0.52, 8.78, 39.36], [2.94, 2.12, 37.87], [4.54, 3.27, 37.81], [1.34, 0.98, 37.8], [3.79, 0.99, 36.42], [2.09, 3.27, 36.42], [0.52, 2.13, 36.37], [2.94, 8.78, 34.93], [1.36, 1.06, 34.88], [4.52, 3.2, 34.88], [2.09, 3.2, 33.52], [3.79, 1.06, 33.52], [0.51, 8.78, 33.48], [2.94, 2.13, 32.02], [4.53, 3.28, 31.97], [1.35, 0.98, 31.97], [3.78, 0.99, 30.64], [2.1, 3.28, 30.6], [0.51, 2.15, 30.56], [2.93, 8.78, 29.19], [1.35, 1.03, 29.14], [4.54, 3.19, 28.99], [2.15, 3.25, 27.64], [3.72, 1.07, 27.77], [0.48, 8.77, 27.7], [2.98, 2.03, 26.14], [4.61, 3.1, 26.17], [1.17, 1.29, 26.49]], "relaxed_positions_A": [[3.15, 6.3, 6.73], [3.15, 2.57, 6.74], [4.65, 5.89, 7.09], [4.65, 2.98, 7.09], [0.42, 4.44, 6.72], [2.53, 0.0, 7.63], [2.44, 7.27, 7.9], [2.44, 1.61, 7.9], [0.77, 6.82, 8.11], [0.77, 2.06, 8.12], [3.17, 1.9, 9.48], [3.17, 6.98, 9.48], [4.85, 1.57, 9.61], [4.85, 7.3, 9.61], [0.31, 8.87, 9.85], [2.67, 4.44, 10.35], [2.43, 2.86, 10.7], [2.43, 6.02, 10.7], [0.75, 2.5, 10.85], [0.75, 6.38, 10.85], [3.17, 6.37, 12.21], [3.17, 2.51, 12.21], [4.85, 6.0, 12.36], [4.85, 2.87, 12.36], [0.25, 4.44, 12.7], [2.68, 0.0, 13.11], [2.42, 7.31, 13.45], [2.42, 1.57, 13.45], [0.75, 6.94, 13.59], [0.75, 1.93, 13.59], [3.17, 1.93, 14.96], [3.17, 6.94, 14.96], [4.85, 1.57, 15.11], [4.85, 7.31, 15.11], [0.25, 0.0, 15.45], [2.68, 4.44, 15.85], [2.42, 2.87, 16.19], [2.42, 6.0, 16.19], [0.75, 2.51, 16.34], [0.75, 6.37, 16.34], [3.17, 6.37, 17.7], [3.17, 2.51, 17.7], [4.85, 6.0, 17.85], [4.85, 2.87, 17.85], [0.25, 4.44, 18.19], [2.68, 0.0, 18.6], [2.42, 7.31, 18.94], [2.42, 1.57, 18.94], [0.75, 6.94, 19.08], [0.75, 1.93, 19.08], [3.18, 1.93, 20.44], [3.17, 6.96, 20.45], [0.01, 1.56, 20.59], [4.84, 7.3, 20.6], [0.26, 8.87, 20.95], [2.69, 4.45, 21.33], [2.44, 2.89, 21.66], [2.42, 6.02, 21.69], [0.77, 2.53, 21.81], [0.73, 6.34, 21.83], [3.16, 6.39, 23.2], [3.21, 2.51, 23.16], [4.82, 6.02, 23.36], [0.04, 2.84, 23.33], [0.23, 4.43, 23.76], [2.66, 0.02, 24.15], [2.41, 7.31, 24.48], [2.47, 1.63, 24.44], [0.74, 6.9, 24.61], [0.76, 2.0, 24.61], [2.12, 7.81, 39.23], [3.75, 5.26, 39.22], [0.52, 4.34, 39.42], [2.94, 6.55, 37.93], [4.54, 7.7, 37.87], [1.34, 5.41, 37.86], [3.79, 5.42, 36.48], [2.1, 7.69, 36.48], [0.52, 6.56, 36.43], [2.94, 4.34, 34.99], [1.37, 5.49, 34.94], [4.52, 7.63, 34.94], [2.09, 7.63, 33.58], [3.79, 5.49, 33.58], [0.52, 4.34, 33.54], [2.94, 6.56, 32.08], [4.53, 7.71, 32.03], [1.35, 5.41, 32.03], [3.77, 5.39, 30.67], [2.09, 7.7, 30.7], [0.51, 6.54, 30.61], [2.96, 4.34, 29.15], [1.33, 5.47, 29.08], [4.51, 7.61, 29.13], [2.1, 7.63, 27.81], [3.74, 5.53, 27.71], [0.51, 4.37, 27.55], [2.98, 6.7, 26.13], [4.65, 7.59, 26.29], [1.29, 5.72, 26.33], [2.12, 3.38, 39.23], [3.75, 0.83, 39.22], [0.52, 8.78, 39.42], [2.94, 2.11, 37.93], [4.54, 3.26, 37.87], [1.34, 0.97, 37.86], [3.79, 0.98, 36.48], [2.1, 3.26, 36.48], [0.52, 2.12, 36.43], [2.94, 8.77, 34.99], [1.37, 1.05, 34.94], [4.52, 3.19, 34.94], [2.09, 3.19, 33.58], [3.79, 1.05, 33.58], [0.52, 8.78, 33.54], [2.94, 2.12, 32.08], [4.53, 3.27, 32.03], [1.35, 0.97, 32.03], [3.78, 0.97, 30.7], [2.11, 3.27, 30.66], [0.5, 2.15, 30.62], [2.93, 8.76, 29.23], [1.33, 1.01, 29.19], [4.57, 3.18, 29.02], [2.14, 3.21, 27.72], [3.71, 1.07, 27.84], [0.47, 8.77, 27.73], [2.98, 2.02, 26.16], [4.58, 3.08, 26.21], [1.16, 1.27, 26.52]], "largest_force_eV_per_A": 0.04}, "run_times": ["structure search with the learned potential PET-MAD and D3 (130 atoms): 350 s on 16 vCPUs (Intel Xeon).", "r²SCAN+rVV10 potentials and edges of a bulk crystal in our DFT code (10 atoms): 12 s on 16 vCPUs (AMD EPYC).", "HSE06 band edges of a bulk crystal in our DFT code (10 atoms): 7 s on 16 vCPUs (AMD EPYC).", "r²SCAN+rVV10 relaxation of a slab in our DFT code, 7 runs (60 to 130 atoms): 48 to 251 s each on 16 vCPUs (AMD EPYC, Intel Xeon).", "r²SCAN+rVV10 single point of a slab in our DFT code, 7 runs (60 to 130 atoms): 41 to 554 s each on 16 vCPUs (AMD EPYC, Intel Xeon)."]}